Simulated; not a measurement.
{"property": "wetting of a surface by a metal: the energies of its first pseudomorphic layers", "metal": "Mo", "substrate": "bare TiN(100)", "series": ["Whole layers on bare TiN(100), by the metal", "Whole layers of Mo, by the substrate"], "slab": "The slab was cut from the bulk crystal, with 8 atomic layers. The lowest 2 are held at the bulk's places. Its cell has 16 atoms. ", "method": "Plane-wave PAW DFT, with a dipole correction, a 16×16 k-mesh shifted off Γ and 0.15 eV of Gaussian smearing, from which the energies are extrapolated to none. r²SCAN+rVV10 (cutoff 510 eV) chose the structures. PBEsol (510 eV), rev-vdW-DF2 (510 eV) and RPBE (510 eV) relaxed those again wherever they give a value, with no wider search. All are on r²SCAN+rVV10's lattice. In the DFT code each final energy had a search for lower electronic states with collinear spins, which doesn't try every magnetic order. There is no spin–orbit, zero-point or thermal term, and no vibrations were calculated. The free atom is in each method's lowest state, which needn't be the real atom's.", "search": "Each layer has one atom in the face's smallest cell. It was relaxed from several symmetric places on each of the lowest stacks so far. Each method then relaxed the best again from a shifted start with no symmetry, while the other places may be saddles. The face's smallest cell allows nothing with a longer period, such as a slightly denser or looser layer, a dislocation, a ripple, or an alloy or antiferromagnetic order within a layer, any of which could lie lower. The clean face is unreconstructed too, which favours wetting where the real one reconstructs.", "definitions": "A layer's energy is the best stack's with it less the best without it, for each atom, over the unstrained bulk metal. If the first is negative, a whole layer is lower than large islands on this bare surface, so the metal wets it in equilibrium. If it's positive, this pseudomorphic layer alone doesn't wet.", "known_errors": "This method missed our own mark against measurements. In r²SCAN+rVV10 the first layer's sign gave the observed growth in 29 of 35 pairs, and wrongly said 'wets' in 1 and 'does not wet' in 5, while guessing that metals alone are wetted gets 29. Most of the latter misses are cobalt's. Real growth needn't be in equilibrium, and no nitride or carbide was among those pairs. On twelve of their own faces, metals' layers, which should be zero, were within 0.04 eV of it (about 1% of their cohesive energies). The smallest cell can hold a layer that isn't stable. ", "layers'_energies_over_the_bulk_metal_eV": {"layer 1": {"r²SCAN+rVV10": 1.73, "PBEsol": 1.68, "rev-vdW-DF2": 1.6, "RPBE": 1.66}, "layer 2": {"r²SCAN+rVV10": -0.22, "PBEsol": -0.26, "rev-vdW-DF2": -0.21, "RPBE": -0.15}, "layer 3": {"r²SCAN+rVV10": 0.3, "PBEsol": 0.25, "rev-vdW-DF2": 0.27, "RPBE": 0.31}}, "agreement_on_the_sign": {"layer 1": "all 4 methods agree", "layer 2": "all 4 methods agree", "layer 3": "all 4 methods agree"}, "first_layer's_change_of_the_surface_energy_J_per_m2": {"r²SCAN+rVV10": 3.11, "PBEsol": 3.02, "rev-vdW-DF2": 2.88, "RPBE": 2.98}, "first_layer's_binding_against_free_atoms_eV": {"r²SCAN+rVV10": 4.25, "PBEsol": 5.44, "rev-vdW-DF2": 5.16, "RPBE": 3.99}, "free_atom's_unpaired_electrons": {"r²SCAN+rVV10": 6.0, "PBEsol": 6.0, "rev-vdW-DF2": 6.0, "RPBE": 6.0}, "bulk_metal_cohesive_energy_eV": {"r²SCAN+rVV10": 5.99, "PBEsol": 7.12, "rev-vdW-DF2": 6.76, "RPBE": 5.65}, "in_r²SCAN+rVV10": {"surface_cell_ang": [[2.485, -1.657], [1.657, 2.485]], "bulk_metal": "bcc, with a = 3.143 Å", "principal_strains_of_the_layers_percent": {"against its own bcc (100)": [-5.0, -5.0]}, "clean_slab": {"work_function_eV": 2.85}, "with 1 layer": {"neighbours_beneath_from_the_first_layer_up": ["1 N at 2.01 Å, and straight above N at a depth of 2.01 Å"], "top_layer's_other_places_over_this_one_eV": {"2 N at 2.25 Å and 2 Ti at 2.51 Å": 1.19}, "bader_charges_from_the_first_layer_up_e": [0.06], "Hirshfeld_moments_from_the_first_layer_up_muB": [0.3], "top_layer's_d_band_centre_within_-10_to_8_eV_of_the_Fermi_level_eV": -0.11, "work_function_eV": 4.35, "atoms_ang": ["Ti 0.000 0.000 2.000", "N 2.071 0.414 2.000", "N 0.000 0.000 4.112", "Ti 2.071 0.414 4.112", "Ti 0.000 0.000 6.227", "N 2.071 0.414 6.231", "N 0.000 0.000 8.334", "Ti 2.071 0.414 8.349", "Ti 0.000 0.000 10.458", "N 2.071 0.414 10.448", "N 0.000 0.000 12.574", "Ti 2.071 0.414 12.542", "Ti 0.000 0.000 14.682", "N 2.071 0.414 14.681", "Ti 2.071 0.414 16.796", "N 0.000 0.000 16.745", "Mo 0.000 0.000 18.754"]}, "with 2 layers": {"neighbours_beneath_from_the_first_layer_up": ["1 N at 2.11 Å, and straight above N at a depth of 2.11 Å", "4 Mo at 2.57 Å, and straight above Ti at a depth of 3.44 Å"], "bader_charges_from_the_first_layer_up_e": [0.08, -0.08], "Hirshfeld_moments_from_the_first_layer_up_muB": [0.0, 0.0], "top_layer's_d_band_centre_within_-10_to_8_eV_of_the_Fermi_level_eV": 0.08, "work_function_eV": 4.08, "atoms_ang": ["Ti 0.000 0.000 2.000", "N 2.071 0.414 2.000", "N 0.000 0.000 4.112", "Ti 2.071 0.414 4.112", "Ti 0.000 0.000 6.222", "N 2.071 0.414 6.230", "N 0.000 0.000 8.328", "Ti 2.072 0.414 8.350", "Ti 0.000 0.000 10.456", "N 2.072 0.414 10.440", "N 0.001 0.000 12.576", "Ti 2.072 0.414 12.522", "Ti 0.001 0.000 14.680", "N 2.072 0.415 14.683", "Ti 2.071 0.415 16.852", "N 0.000 0.001 16.707", "Mo 0.000 0.001 18.819", "Mo 2.071 0.415 20.288"]}, "with 3 layers": {"neighbours_beneath_from_the_first_layer_up": ["1 N at 2.08 Å, and straight above N at a depth of 2.08 Å", "4 Mo at 2.65 Å, and straight above Ti at a depth of 3.57 Å", "4 Mo at 2.63 Å, and straight above Mo at a depth of 3.17 Å"], "bader_charges_from_the_first_layer_up_e": [0.06, 0.05, -0.08], "Hirshfeld_moments_from_the_first_layer_up_muB": [0.12, -0.06, 0.6], "top_layer's_d_band_centre_within_-10_to_8_eV_of_the_Fermi_level_eV": -0.14, "work_function_eV": 4.13, "atoms_ang": ["Ti 0.000 0.000 2.000", "N 2.071 0.414 2.000", "N 0.000 0.000 4.112", "Ti 2.071 0.414 4.112", "Ti 0.000 0.000 6.215", "N 2.071 0.414 6.233", "N 0.000 0.000 8.321", "Ti 2.071 0.414 8.358", "Ti -0.001 -0.001 10.448", "N 2.071 0.414 10.440", "N -0.001 -0.001 12.573", "Ti 2.070 0.413 12.513", "Ti -0.001 -0.001 14.684", "N 2.070 0.413 14.671", "Ti 2.070 0.413 16.823", "N -0.001 -0.001 16.712", "Mo -0.001 -0.001 18.792", "Mo 2.070 0.413 20.388", "Mo 4.141 0.828 21.958"]}}, "run_times": ["r²SCAN+rVV10 relaxation of a clean slab (16 atoms): 395 s on 16 vCPUs (Intel Xeon).", "r²SCAN+rVV10 relaxation of whole layers, with the search for lower states, in the DFT code, 6 runs (17 to 19 atoms): 380 to 1,075 s each on 16 vCPUs (AMD EPYC, Intel Xeon).", "r²SCAN+rVV10 relaxation of whole layers from a shifted start, with no symmetry, in the DFT code, 7 runs (17 to 19 atoms): 71 to 618 s each on 16 vCPUs (AMD EPYC, Intel Xeon).", "PBEsol relaxation of a clean slab (16 atoms): 13 s on 16 vCPUs (AMD EPYC).", "PBEsol relaxation of whole layers, with the search for lower states, in the DFT code, 3 runs (17 to 19 atoms): 158 to 412 s each on 16 vCPUs (AMD EPYC, Intel Xeon).", "PBEsol relaxation of whole layers from a shifted start, with no symmetry, in the DFT code, 3 runs (17 to 19 atoms): 51 to 132 s each on 16 vCPUs (AMD EPYC, Intel Xeon).", "rev-vdW-DF2 relaxation of a clean slab (16 atoms): 37 s on 16 vCPUs (Intel Xeon).", "rev-vdW-DF2 relaxation of whole layers, with the search for lower states, in the DFT code, 3 runs (17 to 19 atoms): 172 to 283 s each on 16 vCPUs (AMD EPYC, Intel Xeon).", "rev-vdW-DF2 relaxation of whole layers from a shifted start, with no symmetry, in the DFT code, 3 runs (17 to 19 atoms): 58 to 81 s each on 16 vCPUs (AMD EPYC).", "RPBE relaxation of a clean slab (16 atoms): 23 s on 16 vCPUs (AMD EPYC).", "RPBE relaxation of whole layers, with the search for lower states, in the DFT code, 3 runs (17 to 19 atoms): 177 to 1,049 s each on 16 vCPUs (AMD EPYC, Intel Xeon).", "RPBE relaxation of whole layers from a shifted start, with no symmetry, in the DFT code, 3 runs (17 to 19 atoms): 64 to 126 s each on 16 vCPUs (AMD EPYC, Intel Xeon).", "r²SCAN+rVV10 single point of a clean slab, with the search for lower states, in the DFT code (16 atoms): 161 s on 16 vCPUs (AMD EPYC).", "r²SCAN+rVV10 states of a free atom in the DFT code (1 atoms): 32 s on 8 vCPUs (AMD EPYC).", "r²SCAN+rVV10 relaxation of a bulk metal in the DFT code (1 atoms): 11 s on 8 vCPUs (AMD EPYC).", "PBEsol single point of a clean slab, with the search for lower states, in the DFT code (16 atoms): 175 s on 16 vCPUs (Intel Xeon).", "PBEsol states of a free atom in the DFT code (1 atoms): 13 s on 8 vCPUs (AMD EPYC).", "PBEsol relaxation of a bulk metal in the DFT code (1 atoms): 8 s on 8 vCPUs (AMD EPYC).", "rev-vdW-DF2 single point of a clean slab, with the search for lower states, in the DFT code (16 atoms): 163 s on 16 vCPUs (Intel Xeon).", "rev-vdW-DF2 states of a free atom in the DFT code (1 atoms): 24 s on 8 vCPUs (AMD EPYC).", "rev-vdW-DF2 relaxation of a bulk metal in the DFT code (1 atoms): 8 s on 8 vCPUs (AMD EPYC).", "RPBE single point of a clean slab, with the search for lower states, in the DFT code (16 atoms): 134 s on 16 vCPUs (AMD EPYC).", "RPBE states of a free atom in the DFT code (1 atoms): 12 s on 8 vCPUs (AMD EPYC).", "RPBE relaxation of a bulk metal in the DFT code (1 atoms): 7 s on 8 vCPUs (AMD EPYC)."]}